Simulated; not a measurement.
{"formula": "Sr2ZnBi2", "space_group": "Ibam", "property": "plasma frequency and Fermi velocity", "method": {"name": "r²SCAN+rVV10", "program": "The DFT code and BoltzTraP2 26.3.1", "known_error": "In our tests on 28 metals, its plasma frequencies missed the measured ones by 13% in the median and were mostly too high, most of all in the magnets Fe and FeSn, at 1.7 and 2.6 times the measured."}, "notes": ["BoltzTraP2 interpolated the bands from 308 irreducible k-points. The sums over the Fermi surface are at 300 K, without spin–orbit coupling. The plasma frequency is Drude's, unscreened. All electrons are taken to have one mean free path λ, which isn't calculated. Correlations that make electrons heavier are left out."], "caution": "Some of these results are doubtful; see the notes after them.", "values": {"plasma_frequency_eV": 0.28, "rms_fermi_velocity_1e5_m_per_s": 2.07, "resistivity_times_mean_free_path_1e-16_ohm_m2": null, "lowest_plasma_frequency_eV": 0.24, "highest_plasma_frequency_eV": 0.32, "resistivity_times_mean_free_path_along_best_axis_1e-16_ohm_m2": null, "resistivity_times_mean_free_path_along_worst_axis_1e-16_ohm_m2": null}, "structure": {"cell": {"a": 7, "b": 13.772, "c": 6.87}, "sites": [["Sr", "8j", 0.2066, 0.3654, 0], ["Zn", "4a", 0, 0, 0.25], ["Bi", "8j", 0.2179, 0.1184, 0]], "relaxed_in": "r²SCAN+rVV10", "starting_structure": "a guess, made by putting other elements into another crystal's structure, and relaxing or resizing it with learned potentials"}, "ground_state": {"method": "r²SCAN+rVV10", "program": "dft", "energy_above_hull_meV_per_atom": 0, "magnetic_order": "none"}, "notes_on_the_results": {"notes": ["The plasma frequency is 0.32 eV along b, 0.26 along a and 0.24 along c, with a root mean square of 0.28. On their own k-mesh, these sums have 0.022 states per eV and atom at the Fermi level.", "The resistivity times λ is 1100 × 10⁻¹⁶ Ω m² along b, 1600 along a and 1700 along c, with a harmonic mean of 1400. A product of over 999 isn't given as a value, since it is only rough, and the k-mesh's noise can make it far too low.", "In this method it has few carriers, whose number rests on a slight overlap of the bands, so these figures are only rough.", "The remaining notes are on the crystal's structure and ground state.", "The ground state's bands, in r²SCAN+rVV10, touch or overlap only slightly, and that functional can close a real gap.", "Spin–orbit coupling takes the ground state's density of states at the Fermi level from 0.03 to 0.10 per eV per atom."]}, "run_times": {"this_property": ["r²SCAN+rVV10 single point with band energies, 5 runs (10 atoms, 128 k-points): from 14 s (bands at 110 k-points) to 20 s (bands at 320 k-points) on 16 vCPUs (AMD EPYC), summing to 91 s.", "BoltzTraP2, band interpolation and Boltzmann transport, 3 runs (10 atoms, 4 bands): from 2 s (110 irreducible k-points) to 3 s (308 irreducible k-points) on 4 vCPUs (AMD EPYC), summing to 8 s.", "Together these used 25 vCPU-minutes."]}}